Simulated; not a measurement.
{"film": "amorphous In–Ga–Zn oxide (In:Ga:Zn = 4:1:1)", "defect": "an oxygen vacancy", "series": "Oxygen vacancies in amorphous In–Ga–Zn oxide (In:Ga:Zn = 4:1:1), from site to site", "method": "Plane-wave PAW DFT in our DFT code, at the one k-point (¼, ¼, ¼) and at the film's own fixed lattice. r²SCAN found the structures, with the middle of a smooth cutoff at 330 eV in the searches and then at 540 eV. HSE06, DD-PBE0 and HISS are single points at those structures, at 510 eV. DD-PBE0 has 1/ε∞ = 0.257 of exact exchange, by the film's calculated ε∞, and HISS is a double range-separated hybrid. An even number of electrons was relaxed without spin, and then tested for a lower magnetic state in r²SCAN, but in the hybrids only at saddles with a narrow gap. \"HSE06, relaxed\" is no single point, but has each structure converged again in HSE06. At each charge DFT relaxed starting structures about the site, and for a full shell that stayed there a learned potential proposed more. The lowest form at the site was taken, which needn't be the lowest in the cell. Where hops were searched, it then settled, step by step, into any lower minimum that it reaches with its electrons kept, either over less than 0.2 eV or, if that minimum is no hop away, by a way no higher than its lowest hop. Values are for the settled form unless they say otherwise. A vacancy lies at that O site of the perfect film which is left over when all O are matched to those by the least movement, so it can move while trapped electrons stay on some of the same metals. An ionised one often settles at another site, and its main level then includes that move. Annealing, which wasn't done, would let an ionised one find lower sites and the glass close up further about it, and so raise its levels. A hop moves an O or H by over 1.5 Å to another site, or changes what an H is bonded to. It keeps any trapped electrons at every minimum and saddle on its way, and in r²SCAN has a barrier back of at least 0.15 eV. Its barrier is r²SCAN's highest saddle over the start, with no zero-point energy or correction for images. Where it has several, those within 0.1 eV of that one were tested too, and some lower ones, as where its prefactor is large. Its rate adds the waiting time over any of them that lengthens the wait by a quarter or more in some method. An untested one may still be the slowest. A rate is along that one way, and counts no time in any minimum but the start. A hop's end may fall further. A single hop may be undone, so these aren't the activation energies of diffusion. Climbing-image nudged elastic bands (NEBs) ran towards the likeliest neighbouring minima. A saddle was sought at each hump, and any that converged was relaxed down both sides, until saddles, or NEBs with no hump, joined the two ends, or a few rounds had run. The lowest hops found are given, with each sort of end in turn. Rates are from harmonic transition-state theory with quantum modes and no thermal expansion, times Skodje and Truhlar's tunnelling factor for a parabolic barrier. A prefactor is one saddle's rate divided by exp(−barrier/kT), so it includes the zero-point energy, which the barrier leaves out. Every method's rate has r²SCAN's prefactor, in which any other mode within 15 cm⁻¹ of zero counts as 15. The modes are the whole cell's, at the lower cutoff. Structures and charges are r²SCAN's. In, Ga and Zn count as bonded to O within 2.65, 2.35 and 2.5 Å, and to H within 2.45, 2.2 and 2.25. A bond to O is broken or made if it passes that by 0.15 Å on both sides. Coordinates are in Å from the O, the vacant site, the H or the middle of two H.", "film's_making": "The film is modelled by 7 cubic, periodic and stoichiometric cells of 174 atoms, with no surface and no hydrogen of their own. A learned potential cooled each from a melt, at 10 K/ps from 1,900 to 700 K, at no pressure. 1 more of this film's cells was dropped for beginning to crystallise. r²SCAN relaxed the cells to zero pressure, though a cube keeps a shear stress of about 1 GPa, and aged them: it put a vacancy (neutral, and +2) or a proton at each O, or a hydride beside each metal atom, relaxed, undid that and relaxed again, and kept any form that was over 0.04 eV lower with no O–O or metal–metal bond. A wider search can still find lower ones. A sputtered or ALD film isn't made so, and its structure may differ.", "known_errors": "At 34 sites r²SCAN's search was repeated with twice the effort and another seed. Of their 50 lowest barriers, 37 stayed within 0.05 eV. The rest moved by a median of 24%, and three several-fold, mostly as the defect began in another form. At the full cutoff and with opposite finite differences, 12 hops' r²SCAN prefactors moved by 0.08 of a decade (root mean square; 20%), but the harmonic approximation itself wasn't tested. Converged again in cells eight times as large, in r²SCAN at the lower cutoff, 61 barriers moved by 0.10 eV (root mean square; 12% of their mean), and most where the defect rearranges the film widely. Nine more had saddles whose filled level lay over r²SCAN's conduction edge or within 0.3 eV of it, and at least four of those ionised. Even with their electrons kept at the defect, the nine fell by 25% on average (17% in HSE06 at those structures), and two by over 75%. At the same structures, 31 r²SCAN barriers differed in VASP by 0.05 eV (root mean square; 6%). Against the RPA at the same structures, 36 barriers of defects with H were on average 12% lower in r²SCAN, and 7 to 8% in HSE06 and DD-PBE0, while HISS's scattered by 12%. For 24 of bare vacancies, the root mean square difference was 5% in HSE06 and DD-PBE0, 10% in r²SCAN and 14% in HISS. ", "lab_check": "We found no measured barrier or rate that is known to be this defect's, so these values are unchecked. Models of films' anneals and transistors' drift that were built on like calculations have missed their tests against measurements.", "cell": {"atoms": "In48 Ga12 Zn12 O102", "side_Å": 13.17, "film's_density_g/cm³": 6.37}, "site": "cell 6, site 170 (In3), an O that was chosen at random, apart from its cell's others", "charges": [{"charge": "+2", "start": {"vacant_O_site_in_the_perfect_film": {"its_metals_(and_how_many_O_each_has)": "In at 2.07 Å (6 O), In at 2.10 Å (6 O), In at 2.23 Å (6 O)", "Bader_charge_e": -1.28, "electron's_potential_energy_over_the_mean_at_O_eV": 0.69}}, "search": "11 relaxations at neighbouring places, 12 NEBs and 13 saddles", "hops": [{"hop": "the vacancy moves", "saddles_on_the_way": 1, "film's_change": {"furthest_move": "O by 1.65 Å", "move_over_0.5_Å": "4 O and 2 In", "bonds_broken": "5 In–O and 1 Ga–O", "bonds_made": "3 In–O"}, "saddle": {"its_unstable_mode_moves_most": "O", "moving_O's_metals": "In at 2.01 Å (5 O), In at 2.06 Å (5 O)", "atoms_within_3.5_Å_of_the_moving_O_xyz": "O 0.00 0.00 0.00; In 1.25 1.22 -1.00; In -1.48 1.22 0.76; O 1.21 -1.99 -1.66; O -0.22 2.91 -0.09; In -0.62 -1.55 -2.46; O 2.78 -1.42 0.91; O -2.38 -1.73 -1.41; O -2.47 -0.11 2.18; In 1.69 -1.11 2.64; O -3.00 1.50 -0.61; O 3.05 1.54 -0.07", "imaginary_wavenumber_cm⁻¹": 106}, "end": {"metals_about_the_emptied_site": "In3"}, "end_over_the_start_eV": {"r²SCAN": -0.64, "HSE06": -0.73, "DD-PBE0": -0.74, "HISS": -0.87, "HSE06, relaxed": -0.7}, "barrier_eV": {"r²SCAN": 0.26, "HSE06": 0.28, "DD-PBE0": 0.28, "HISS": 0.33, "HSE06, relaxed": 0.29}, "barrier's_range_across_methods": {"eV": 0.07, "percent_of_their_mean": 25}, "zero-point_change_eV": -0.02, "rates": {"100 °C": {"prefactor_THz": 5.5, "log10_of_the_rate_per_second": {"r²SCAN": 9.3, "HSE06": 9.0, "DD-PBE0": 8.9, "HISS": 8.3, "HSE06, relaxed": 8.8}, "range_in_decades": 1.0}, "250 °C": {"prefactor_THz": 5.3, "log10_of_the_rate_per_second": {"r²SCAN": 10.3, "HSE06": 10.1, "DD-PBE0": 10.0, "HISS": 9.6, "HSE06, relaxed": 9.9}, "range_in_decades": 0.7}, "400 °C": {"prefactor_THz": 5.2, "log10_of_the_rate_per_second": {"r²SCAN": 10.8, "HSE06": 10.6, "DD-PBE0": 10.6, "HISS": 10.3, "HSE06, relaxed": 10.5}, "range_in_decades": 0.5}}}, {"hop": "the vacancy moves", "saddles_on_the_way": 3, "film's_change": {"furthest_move": "O by 3.02 Å", "move_over_0.5_Å": "7 O, 2 In, 2 Zn and 1 Ga", "bonds_broken": "6 In–O, 1 Ga–O and 1 Zn–O", "bonds_made": "4 In–O, 1 Ga–O and 2 Zn–O"}, "saddle": {"its_unstable_mode_moves_most": "O", "moving_O's_metals": "Zn at 2.10 Å (5 O), Ga at 2.15 Å (5 O), In at 2.24 Å (5 O), In at 2.31 Å (5 O), In at 2.61 Å (6 O)", "atoms_within_3.5_Å_of_the_moving_O_xyz": "O 0.00 0.00 0.00; Zn 1.65 1.21 -0.48; Ga -0.84 1.90 0.57; In -2.03 -0.93 -0.22; In 0.75 -1.05 -1.91; O -2.16 0.68 1.20; In 1.04 0.14 2.39; O 0.69 2.00 1.66; O 2.52 -0.42 -1.09; O 0.06 2.59 -1.01; O -0.90 -2.16 -1.57", "imaginary_wavenumber_cm⁻¹": 46}, "end": {"metals_about_the_emptied_site": "In2Ga"}, "end_over_the_start_eV": {"r²SCAN": -0.35, "HSE06": -0.45, "DD-PBE0": -0.46, "HISS": -0.59, "HSE06, relaxed": -0.49}, "barrier_eV": {"r²SCAN": 0.38, "HSE06": 0.29, "DD-PBE0": 0.29, "HISS": 0.22, "HSE06, relaxed": 0.29}, "barrier's_range_across_methods": {"eV": 0.17, "percent_of_their_mean": 57}, "zero-point_change_eV": 0.02, "other_saddles_that_slow_it": [{"over_r²SCAN's_highest_eV": {"r²SCAN": -0.21, "HSE06": -0.1, "DD-PBE0": -0.1, "HISS": -0.02}, "imaginary_wavenumber_cm⁻¹": 48, "zero-point_change_eV": -0.01, "prefactor_THz": {"100 °C": 2.3, "250 °C": 2.3, "400 °C": 2.3}}], "rates": {"100 °C": {"prefactor_THz": 0.97, "log10_of_the_rate_per_second": {"r²SCAN": 6.8, "HSE06": 8.1, "DD-PBE0": 8.1, "HISS": 9.0, "HSE06, relaxed": 8.0}, "range_in_decades": 2.2}, "250 °C": {"prefactor_THz": 1.1, "log10_of_the_rate_per_second": {"r²SCAN": 8.3, "HSE06": 9.2, "DD-PBE0": 9.2, "HISS": 9.8, "HSE06, relaxed": 9.2}, "range_in_decades": 1.5}, "400 °C": {"prefactor_THz": 1.1, "log10_of_the_rate_per_second": {"r²SCAN": 9.2, "HSE06": 9.9, "DD-PBE0": 9.9, "HISS": 10.3, "HSE06, relaxed": 9.8}, "range_in_decades": 1.1}}, "notes": ["Its rates count the other saddle given too, while the barrier and the prefactor beside them are those of r²SCAN's highest alone. A height over it is from single points at both saddles, as the search left them, with spin tested only at a narrow gap. Relaxed HSE06 takes HSE06's."]}, {"hop": "the vacancy moves", "saddles_on_the_way": 2, "film's_change": {"furthest_move": "O by 2.21 Å", "move_over_0.5_Å": "4 O, 1 In and 2 Zn", "bonds_broken": "5 In–O and 3 Zn–O", "bonds_made": "2 In–O, 1 Ga–O and 3 Zn–O"}, "saddle": {"its_unstable_mode_moves_most": "O", "moving_O's_metals": "In at 2.06 Å (5 O), In at 2.10 Å (5 O), Zn at 2.47 Å (5 O)", "atoms_within_3.5_Å_of_the_moving_O_xyz": "O 0.00 0.00 0.00; In -1.84 -0.92 -0.10; In 1.55 1.29 -0.57; Zn 1.77 -0.39 1.68; O 2.55 -0.66 -0.15; In 1.32 -2.12 -1.09; O 1.53 1.72 1.53; O -0.70 -2.66 -0.40; In -0.50 1.63 2.34; O 0.82 -2.03 2.08; O -1.77 1.53 -2.02; O -1.62 2.62 0.95; O -2.32 -1.35 2.11; Ga -2.66 2.09 -0.47; O -3.40 0.42 0.24; O 0.97 2.81 -1.79", "imaginary_wavenumber_cm⁻¹": 157}, "end": {"metals_about_the_emptied_site": "In3"}, "end_over_the_start_eV": {"r²SCAN": 0.0, "HSE06": -0.12, "DD-PBE0": -0.13, "HISS": -0.27, "HSE06, relaxed": -0.18}, "barrier_eV": {"r²SCAN": 0.56, "HSE06": 0.48, "DD-PBE0": 0.47, "HISS": 0.39, "HSE06, relaxed": 0.5}, "barrier's_range_across_methods": {"eV": 0.17, "percent_of_their_mean": 34}, "zero-point_change_eV": 0.01, "rates": {"100 °C": {"prefactor_THz": 4.8, "log10_of_the_rate_per_second": {"r²SCAN": 5.1, "HSE06": 6.2, "DD-PBE0": 6.3, "HISS": 7.4, "HSE06, relaxed": 5.9}, "range_in_decades": 2.2}, "250 °C": {"prefactor_THz": 5.3, "log10_of_the_rate_per_second": {"r²SCAN": 7.3, "HSE06": 8.1, "DD-PBE0": 8.2, "HISS": 8.9, "HSE06, relaxed": 7.9}, "range_in_decades": 1.6}, "400 °C": {"prefactor_THz": 5.6, "log10_of_the_rate_per_second": {"r²SCAN": 8.5, "HSE06": 9.2, "DD-PBE0": 9.2, "HISS": 9.8, "HSE06, relaxed": 9.0}, "range_in_decades": 1.2}}}]}, {"charge": "0", "start": {"vacant_O_site_in_the_perfect_film": {"its_metals_(and_how_many_O_each_has)": "In at 2.07 Å (6 O), In at 2.10 Å (6 O), In at 2.23 Å (6 O)", "Bader_charge_e": -1.28, "electron's_potential_energy_over_the_mean_at_O_eV": 0.69}, "trapped_electrons": {"of_the_highest_filled_level": "In with 4 O has 19% (and gains 0.57 e), In with 5 O has 15% (and gains 0.44 e)", "closest_of_those_metals": "In–In at 2.90 Å, against 3.26 in the perfect film"}}, "search": "12 relaxations at neighbouring places, 10 NEBs and 9 saddles", "ionising": "It can give electrons to the conduction band. In r²SCAN the lowest such way found has its top 0.00 eV over the start. That is only an upper bound, and has no rate, since the band lies well over its true edge at this k-point.", "hops": "None with a converged saddle and its electrons trapped all the way was found within about 3.5 eV, which doesn't show that there is none."}], "note_on_the_runs": "A run of rough relaxations has up to four, with the time of all and the steps of the longest.", "run_times": ["rough r²SCAN relaxations of a search, in our DFT code, 6 runs (173 atoms): 243 to 514 s each on 8 vCPUs (AMD EPYC).", "rough r²SCAN bands, with their saddles and descents, in our DFT code, 22 runs (173 atoms): 110 to 1,895 s each on 8 vCPUs (AMD EPYC).", "r²SCAN saddle search and single point, in our DFT code, 3 runs (173 atoms): 295 to 375 s each on 8 vCPUs (AMD EPYC).", "single points in HSE06, DD-PBE0, HISS, with the search for lower states, in our DFT code, 6 runs (173 atoms): 42 to 70 s each on one H200.", "HSE06 saddle search and single point, in our DFT code, 3 runs (173 atoms): 36 to 40 s each on one H200.", "r²SCAN relaxation and single point, in our DFT code, 4 runs (173 atoms): 270 to 312 s each on 8 vCPUs (AMD EPYC).", "HSE06 relaxation and single point, in our DFT code, 3 runs (173 atoms): 27 to 30 s each on one H200.", "the whole cell's rough r²SCAN force constants, by finite differences, in our DFT code, 4 runs (173 atoms): 192 to 216 s each on one H200.", "the whole cell's rough r²SCAN force constants, by finite differences, in our DFT code, 2 runs (173 atoms): 207 to 218 s each on one H100.", "single points in r²SCAN, HSE06, DD-PBE0, HISS, with the search for lower states, in our DFT code, 3 runs (173 atoms): 45 to 62 s each on one H100."]}